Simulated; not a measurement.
{"property": "binding of a point defect to a dislocation", "host": "Ir", "host_structure": "fcc", "dislocation": "1/2⟨110⟩ 60° dislocation", "burgers_vector": "1/2⟨110⟩, 2.71 Å long", "line": "⟨110⟩", "glide_plane": "{111}", "defect": "Zn in place of Ir", "series": ["Substitutes for Ir, and its vacancy, at the 1/2⟨110⟩ 60° dislocation in Ir, by defect", "Zn in place of Ir at the dislocations of Ir, by dislocation", "Substitutional Zn at the 1/2⟨110⟩ 60° dislocation in fcc elements, by host"], "definition": "The defect's energy in the perfect crystal less that at its best place found at the core, each over the same cell without it, so that a positive value means attraction. The defect is defined by the atoms added and removed, and may take any shape.", "cell": "A periodic cell of 630 atoms, 8.1 Å long along the line, has two straight dislocations of opposite sign. Each lies 24 Å from the nearest other, and the cell was strained to cancel its mean normal stresses across the line, which leaves shear stresses of up to 2.5 GPa. Like dislocations repeat every 41 Å on a glide plane, which makes a split or spread core narrower than a lone one. One dislocation takes the defect.", "method": "Plane-wave PAW DFT in our DFT code, at 0 K, with no vibrations or spin–orbit coupling. Every run has a cutoff of 330 eV (the middle of its fade, and below the program's default for many elements), with our DFT code's larger frozen core for Ir, and Gaussian smearing of 0.25 eV. PBEsol relaxed the structures, at its own lattice. The values in r²SCAN and RPBE are single points on those, scaled to each one's own volume. Each supercell's energy follows our DFT code's search for lower electronic states, magnetic ones included. The reference is a perfect supercell of 243 atoms with the same length along the line. Forces are under 0.02 eV/Å, with the atoms over 11 Å across the line from the defect held, on a 1×1×2 k-mesh that is shifted by a quarter step. Half-shifted meshes of 2×2×8 and 3×3×8 in the two cells, run from the same moments with no new search, change PBEsol's binding by +0.02 eV, which is added to each method's value. They also decide between places within 0.08 eV.", "search": "At the core the learned potential PET-MAD made 42 relaxations, from unlike sites and from random leaps. DFT relaxed 5 structures: the lowest of those and some sites picked for their strain or bonding. The perfect crystal was searched likewise, with 1 in DFT.", "known_errors": "This kind of calculation narrowly missed its check against measurements. r²SCAN gave 9 of 13 bindings within a factor of 1.5 (median error 18%), while H in Al, N in Fe, O in Ta and Ag in Al were 36 to 70% too weak. Differences between like cases had 13 of 16 signs right, but a median error of 53%, where 50% was allowed. That covers only the hosts Al, Fe, Ni, Cu, Ag, Ta and W. In a test with embedded-atom potentials, this cell bound a vacancy 15% more strongly in Al and 26% more strongly in Cu than a cell over twice as wide. In 5 DFT repeats, a line at least half as long again changed the binding by 0.015 eV (3%) on average. In 11 random cases, a search twice as wide and from another seed changed none by over 0.03 eV (3%). On nine bindings in Al, Cu, Mo and W, eight of them in smaller cells, r²SCAN in VASP differed by 0.012 eV (2%) on average, and by at most 0.035 eV (9%). On 27 in Al, Nb and Ta it differed by 0.029 eV (4%) on average, and most for Fe, whose moments differed too: by 0.12 eV (14%) in Ta, and by 0.23 eV in Nb, where our DFT code found no binding. In 58 tests of r²SCAN, PBEsol and RPBE on small cells, these settings gave forces within 0.5% of those at 600 eV with the default cores.", "binding_energy_eV": {"PBEsol": 0.53, "r²SCAN": 0.53, "RPBE": 0.53}, "agreement": "All find attraction. They span 0.00 eV, or 0% of their mean size.", "by_place": {"about": "PBEsol's binding at each unlike place that it relaxed, on the relaxations' mesh, plus the finer meshes' change of the best place's binding. So the other rows can be 0.1 eV off.", "columns": ["x from the core's middle (Å)", "y", "the clean site's volume (% over the crystal's)", "nearest atoms", "binding (eV)"], "rows": [[-3.4, 1.3, 8.2, "13 Ir at 2.61–3.22 Å", 0.53], [-1.3, -0.9, -1.8, "12 Ir at 2.55–3.08 Å", 0.49], [-3.5, -0.9, -2.1, "11 Ir at 2.55–2.80 Å", 0.45], [-2.8, -3.2, -3.2, "12 Ir at 2.59–2.79 Å", 0.17], [0.2, -12.1, -0.2, "12 Ir at 2.70–2.73 Å", 0.06, "between the dislocations"]]}, "structures_in_PBEsol": {"about": "Of the main states. Atoms are given in Å from the guest, with z along the line, and at the core y normal to {111}. The crystal's nearest neighbours are 2.71 Å apart. A Löwdin charge depends on its basis, and suits only a comparison of the two places.", "clean_core": {"atoms_unlike_the_crystal's_by_common_neighbour_analysis_in_2.71_ang_of_line": {"hcp": 7, "other": 3}}, "at_the_core": {"ang_from_the_core's_middle": 3.6, "side": "away from the extra half-plane (stretched)", "clean_site's_Voronoi_volume_percent_over_the_crystal's": 8.2, "nearest_atoms": "13 Ir at 2.61–3.22 Å", "ang_off_its_site": 0.01, "host_atoms_that_moved_over_0.3_bonds": 0, "Lowdin_charge_e": 1.02, "moment_added_to_the_cell_muB": 0.0, "atoms": ["Zn 0.00 0.00 0.00", "Ir -0.12 -2.29 1.25", "Ir -0.86 2.15 -1.24", "Ir 0.06 -0.02 -2.70", "Ir 0.04 0.00 2.70", "Ir 1.66 2.15 0.14", "Ir -0.13 -2.32 -1.46", "Ir -0.88 2.17 1.46", "Ir 2.61 -0.01 -1.34", "Ir 2.62 -0.01 1.39", "Ir -2.65 0.05 1.37", "Ir -2.67 0.05 -1.36", "Ir 2.10 -2.26 -0.11", "Ir -2.34 -2.21 -0.07", "Ir 1.62 2.13 -2.56", "Ir 1.62 2.13 2.83", "Ir -3.29 2.28 0.08", "Ir 2.09 -2.27 2.59"]}, "in_the_perfect_crystal": {"nearest_atoms": "12 Ir at 2.71–2.72 Å", "ang_off_its_site": 0.0, "host_atoms_that_moved_over_0.3_bonds": 0, "Lowdin_charge_e": 1.04, "moment_added_to_the_cell_muB": 0.0, "atoms": ["Zn 0.00 0.00 0.00", "Ir 0.00 0.00 2.71", "Ir 0.00 0.00 -2.71", "Ir -0.78 2.22 1.36", "Ir 0.78 -2.22 -1.36", "Ir -0.78 2.22 -1.35", "Ir -2.35 0.00 -1.36", "Ir 2.35 0.00 1.36", "Ir 0.78 -2.22 1.35", "Ir 2.35 0.00 -1.35", "Ir -2.35 0.00 1.35", "Ir 1.57 2.22 0.00", "Ir -1.57 -2.22 0.00", "Ir 1.56 2.20 2.70", "Ir -1.56 -2.20 -2.70", "Ir 1.56 2.20 -2.70", "Ir -1.56 -2.20 2.70", "Ir -3.12 2.20 0.00", "Ir 3.12 -2.21 0.00"]}}, "run_times": ["PBEsol relaxation of the host alone in the dipole's cell, with a search for lower electronic states, in our DFT code (630 atoms): 256 s on one H200.", "a search of a defect's sites and shapes, with the learned potential PET-MAD, 2 runs (243 to 630 atoms): 69 to 241 s each on 16 vCPUs (AMD EPYC, Intel Xeon).", "PBEsol relaxation of the defect in the dipole's cell, with a search for lower electronic states, in our DFT code, 4 runs (630 atoms): 200 to 223 s each on one H100.", "PBEsol relaxation of the defect in the dipole's cell, with a search for lower electronic states, in our DFT code (630 atoms): 221 s on one H200.", "PBEsol single point of the host alone in the dipole's cell, on a finer mesh, in our DFT code, 2 runs (630 atoms): 245 to 369 s each on one H200.", "PBEsol single point of the defect in the dipole's cell, on a finer mesh, in our DFT code, which lacked memory, which ended unfinished, 2 runs: 540 to 718 s each on 32 vCPUs (AMD EPYC, Intel Xeon).", "PBEsol single point of the defect in the dipole's cell, on a finer mesh, in our DFT code, 3 runs (630 atoms): 477 to 936 s each on one H100.", "PBEsol single point of the defect in the dipole's cell, on a finer mesh, in our DFT code (630 atoms): 245 s on one H200.", "r²SCAN single point of the defect in the dipole's cell, with a search for lower electronic states, in our DFT code (630 atoms): 290 s on one H200.", "r²SCAN single point of the host alone in the dipole's cell, with a search for lower electronic states, in our DFT code (630 atoms): 294 s on one H200.", "RPBE single point of the defect in the dipole's cell, with a search for lower electronic states, in our DFT code (630 atoms): 178 s on one H100.", "RPBE single point of the host alone in the dipole's cell, with a search for lower electronic states, in our DFT code (630 atoms): 198 s on one H200.", "PBEsol relaxation of the host alone in the perfect supercell, with a search for lower electronic states, in our DFT code (243 atoms): 751 s on 16 vCPUs (AMD EPYC).", "PBEsol relaxation of the defect in the perfect supercell, with a search for lower electronic states, in our DFT code (243 atoms): 725 s on 16 vCPUs (AMD EPYC).", "PBEsol single point of the host alone in the perfect supercell, on a finer mesh, in our DFT code (243 atoms): 41 s on one H200.", "PBEsol single point of the defect in the perfect supercell, on a finer mesh, in our DFT code (243 atoms): 43 s on one H200.", "r²SCAN single point of the defect in the perfect supercell, with a search for lower electronic states, in our DFT code (243 atoms): 1,354 s on 16 vCPUs (AMD EPYC).", "r²SCAN single point of the host alone in the perfect supercell, with a search for lower electronic states, in our DFT code (243 atoms): 1,219 s on 16 vCPUs (AMD EPYC).", "RPBE single point of the defect in the perfect supercell, with a search for lower electronic states, in our DFT code (243 atoms): 678 s on 16 vCPUs (AMD EPYC).", "RPBE single point of the host alone in the perfect supercell, with a search for lower electronic states, in our DFT code (243 atoms): 890 s on 16 vCPUs (AMD EPYC)."]}